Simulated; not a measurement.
{"formula": "ScRuGa", "space_group": "P-62m", "property": "plasma frequency and Fermi velocity", "method": {"name": "r²SCAN", "program": "The DFT code and BoltzTraP2 26.3.1", "known_error": "In our tests on 28 metals, its plasma frequencies missed the measured ones by 13% in the median and were mostly too high, most of all in the magnets Fe and FeSn, at 1.7 and 2.6 times the measured."}, "notes": ["BoltzTraP2 interpolated the bands from 1960 irreducible k-points. The sums over the Fermi surface are at 300 K, without spin–orbit coupling. The plasma frequency is Drude's, unscreened. All electrons are taken to have one mean free path λ, which isn't calculated. Correlations that make electrons heavier are left out."], "caution": "The crystal's structure or ground state is in some doubt; see the notes after the results.", "structure": {"cell": {"a": 7.125, "c": 3.319}, "sites": [["Sc", "3f", 0.3815, 0, 0], ["Ru", "3g", 0.7339, 0, 0.5], ["Ga", "1a", 0, 0, 0], ["Ga", "2d", "1/3", "2/3", 0.5]], "relaxed_in": "r²SCAN", "starting_structure": "a guess, made by putting other elements into another crystal's structure, and relaxing or resizing it with learned potentials"}, "values": {"plasma_frequency_eV": 2.42, "rms_fermi_velocity_1e5_m_per_s": 2.63, "resistivity_times_mean_free_path_1e-16_ohm_m2": 24.6, "lowest_plasma_frequency_eV": 1.99, "highest_plasma_frequency_eV": 3.1, "resistivity_times_mean_free_path_along_best_axis_1e-16_ohm_m2": 14.8, "resistivity_times_mean_free_path_along_worst_axis_1e-16_ohm_m2": 36.6}, "ground_state": {"method": "r²SCAN", "program": "dft", "energy_above_hull_meV_per_atom": 0, "magnetic_order": "none"}, "notes_on_the_results": {"notes": ["The plasma frequency is 1.99 eV in the ab plane and 3.10 along c, with a root mean square of 2.42. On their own k-mesh, these sums have 0.52 states per eV and atom at the Fermi level.", "The resistivity times λ is 36.6 × 10⁻¹⁶ Ω m² in the ab plane and 14.8 along c, with a harmonic mean of 24.6.", "The remaining notes are on the crystal's structure and ground state.", "Learned potentials relaxed some other structures of this formula and put them higher, and DFT didn't calculate them, so one may still be lower."]}, "run_times": {"this_property": ["r²SCAN single point with band energies, 2 runs (9 atoms, 432 k-points): 34 s (bands at 64 k-points) and 51 s (bands at 132 k-points) on 4 vCPUs (Intel Xeon).", "r²SCAN single point with band energies, 8 runs (9 atoms, 432 k-points): from 9 s (bands at 315 k-points) to 42 s (bands at 740 k-points) on 16 vCPUs, summing to 3.0 min.", "BoltzTraP2, band interpolation and Boltzmann transport, 5 runs (9 atoms, 5 bands): from 3 s (64 irreducible k-points) to 33 s (1,960 irreducible k-points) on 4 vCPUs, summing to 50 s.", "Together these used 57 vCPU-minutes."]}}